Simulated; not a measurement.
{"material": "P-42₁m BaSe₃(100) on I4₁/amd YVO₄(100)", "family": "junctions of semiconductors and insulators", "design": {"substrate": "YVO4", "film": "BaSe3", "fit": 1}, "method": "One abrupt interface between two stoichiometric slabs in vacuum, at 0 K, with the film strained to the substrate. Indices are on the axes of each space group's standard setting. Each crystal was relaxed beforehand in r²SCAN+rVV10 in VASP. The learned potential PET-MAD ranked its faces and endings, and with D3 chose the arrangement, and but for magnetic metals and some other magnets set the film's thinning and inner displacements and each slab's far face, which DFT holds as they are. r²SCAN+rVV10 in our DFT code (PAW, 480 eV, dipole correction) relaxed up to 6 Å on each side of the interface, and the same atoms of each slab alone, for up to three pairs of endings. The values are those of the pair with the highest work of separation less the cost of its two cuts, which is the potential's less what the bare slabs gain in DFT. Band edges are those of the unstrained bulk crystals in HSE06, plus any spin–orbit shift from r²SCAN in VASP, lined up by the atoms' potentials in each slab's middle, and followed to the interface along any field there.", "check_against_measurements": {"summary": "The valence offsets were compared with published measurements on 103 pairs, whatever face was measured, and the conduction offsets on 40, many of them derived from measured gaps. They were 0.91 and 0.93 eV off (root mean square). Half of the valence offsets were within 0.38 eV, but 19 missed by over 1 eV, and the worst by 3.9 eV. Sorted afterwards, those with a face that is said to be made neutral by a partly filled plane, or with a warning of a field, did no better than predicting no change, and those with a gap of over 6 eV were about 1.2 eV off. The work and the dipole are unchecked. About a fifth of the library was added after this comparison: most of its magnets, ordered alloys and semimetals, every crystal of over 24 atoms, and those with Pr, Nd or a noble gas.", "properties": {"valence offset": {"bar": "missed, with a mean error in a change of 0.92 eV, against a bar of 0.35 and 1.76 for predicting no change", "least_change_taken_as_resolved": "0.95 eV"}, "conduction offset": {"bar": "missed, with a mean error in a change of 0.70 eV, against a bar of 0.35 and 1.42 for predicting no change", "least_change_taken_as_resolved": "0.95 eV"}}}, "known_limit": "Our DFT code often warns that a k-mesh, which is shifted off Γ, lacks the crystal's symmetry. For 107 bulk crystals with that warning, the HSE06 gaps were within 0.1 eV of VASP's. Its effect on the slabs is untested.", "warnings": ["Nothing tests how far the two crystals would react in time, or whether this interface could be grown. Other faces, endings or oxygen contents can give very different values."], "substrate": {"formula": "YVO4", "space_group": "I4_1/amd", "lattice_lengths_A": [7.104, 7.104, 6.284], "face": "(100)", "cells_in_the_ending": 1, "outer_planes_before_relaxing": "O₂, Y₂V₂O₄ at 1.3 Å, O₂ at 2.6 Å", "on_the_relaxed_bare_face": "each element's outermost atom lies at a depth of 0.0 Å for O, 1.2 Å for V and 1.3 Å for Y", "hse06_gap_eV": 4.45, "r2scan_rvv10_gap_without_spin_orbit_coupling_eV": 3.3, "spin_orbit_coupling_included": true, "bare_ionisation_energy_eV": 8.65, "bare_electron_affinity_eV": 4.2}, "film": {"formula": "BaSe3", "space_group": "P-42_1m", "lattice_lengths_A": [7.308, 7.308, 4.229], "face": "(100)", "cells_in_the_ending": 1, "outer_planes_before_relaxing": "Se, BaSe at 1.4 Å, Se at 2.8 Å", "on_the_relaxed_bare_face": "each element's outermost atom lies at a depth of 0.0 Å for Se and 1.7 Å for Ba", "note": "The lattice lengths are the unstrained crystal's, and the bare levels the strained film's.", "hse06_gap_eV": 1.86, "r2scan_rvv10_gap_without_spin_orbit_coupling_eV": 1.33, "spin_orbit_coupling_included": true, "bare_ionisation_energy_eV": 5.92, "bare_electron_affinity_eV": 4.06}, "fit": "3 cells of BaSe₃(100) on 2 of YVO₄(100), with [010] along [010], in 89.3 Å² and 228 atoms; the film is strained by −0.9% and −2.8% in the plane and +2.3% along its normal", "values": {"valence_offset_eV": 3.37, "conduction_offset_eV": 0.78, "work_of_separation_J_per_m2": 0.3, "shortest_distance_across_A": 2.46, "interface_dipole_eV": 0.64, "alignment": "staggered (type II), with the lower conduction edge in YVO₄ and the higher valence edge in BaSe₃"}, "standard_errors": {}, "definitions": {"valence_offset_eV": "The film's valence edge less the substrate's.", "conduction_offset_eV": "The film's conduction edge less the substrate's.", "work_of_separation_J_per_m2": "The energy to part the interface into two relaxed slabs, with the film still strained.", "shortest_distance_across_A": "The shortest distance between an atom of the substrate and one of the film.", "interface_dipole_eV": "How far joining raises the film's levels against the substrate's, from where a common vacuum level puts them."}, "search": ["the learned potential PET-MAD, with D3's dispersion, relaxed 32 placings, and has a work of separation of 0.41 J/m² for this one", "YVO₄ ends, before relaxing and in one cell of its face, in O₂, Y₂V₂O₄ at 1.3 Å, O₂ at 2.6 Å", "BaSe₃ ends, before relaxing and in one cell of its face, in Se, BaSe at 1.4 Å, Se at 2.8 Å"], "other_endings": [], "bonding": "shortest distance across 2.46 Å (Se–O, the film's atom first); contacts within 1.17 times their covalent radii and 0.7 Å of both atoms' shortest: Ba–O 2.2 per nm² at 2.86–2.92 Å, Se–Y 2.2 per nm² at 2.96–3.10 Å", "structure": {"cell_A": [[0.0, 7.104, 0.0], [-12.567, 0.0, 0.0], [0.0, 0.0, 60.48]], "symbols": "O O Y Y V V O O O O O O O O Y Y V V O O O O O O O O Y Y V V O O O O O O O O Y Y V V O O O O O O O O Y Y V V O O O O O O O O Y Y V V O O O O O O O O Y Y V V O O O O O O O O Y Y V V O O O O O O O O Y Y V V O O O O O O O O Y Y V V O O O O O O O O Y Y V V O O O O O O O O Y Y V V O O O O O O Se Ba Se Se Se Ba Se Se Se Ba Se Se Se Ba Se Se Se Ba Se Se Se Ba Se Se Se Ba Se Se Se Ba Se Se Se Ba Se Se Se Ba Se Se Se Ba Se Se Se Ba Se Se Se Ba Se Se Se Ba Se Se Se Ba Se Se Se Ba Se Se Se Ba Se Se Se Ba Se Se Se Ba Se Se Se Ba Se Se Se Ba Se Se", "substrate_atoms": 144, "positions_from_the_learned_potential_A": [[-1.16, 3.55, 6.65], [-0.4, 0.0, 6.65], [-4.75, 7.1, 7.97], [-3.1, 3.55, 7.98], [-6.29, 3.55, 7.84], [-1.56, 7.1, 7.84], [-5.15, 2.25, 7.78], [-2.7, 1.3, 7.78], [-5.15, 4.85, 7.78], [-2.7, 5.8, 7.78], [-0.5, 7.1, 9.22], [-1.07, 3.55, 9.21], [-4.25, 7.1, 10.15], [-3.61, 3.55, 10.15], [-1.56, 3.55, 11.44], [-6.3, 7.1, 11.44], [-3.14, 7.1, 11.46], [-4.71, 3.55, 11.46], [-2.06, 5.8, 11.47], [-5.8, 4.86, 11.47], [-2.06, 1.31, 11.47], [-5.8, 2.24, 11.47], [-3.62, 3.55, 12.77], [-4.24, 0.0, 12.77], [-1.09, 3.55, 13.69], [-0.48, 0.0, 13.69], [-4.71, 0.0, 15.01], [-3.14, 3.55, 15.01], [-6.28, 3.55, 15.01], [-1.57, 0.0, 15.01], [-5.19, 2.24, 15.01], [-2.67, 1.31, 15.01], [-5.19, 4.87, 15.01], [-2.67, 5.79, 15.01], [-0.48, 0.0, 16.32], [-1.09, 3.55, 16.32], [-4.24, 0.0, 17.25], [-3.62, 3.55, 17.25], [-1.57, 3.55, 18.56], [-6.28, 0.0, 18.56], [-3.14, 0.0, 18.56], [-4.71, 3.55, 18.56], [-2.05, 5.79, 18.56], [-5.81, 4.87, 18.56], [-2.05, 1.31, 18.56], [-5.81, 2.24, 18.56], [-3.62, 3.55, 19.87], [-4.24, 0.0, 19.87], [-1.09, 3.55, 20.8], [-0.48, 0.0, 20.8], [-4.7, 7.1, 22.08], [-3.16, 3.55, 22.07], [-6.29, 3.56, 22.11], [-1.57, 0.0, 22.09], [-5.2, 2.24, 22.13], [-2.67, 1.3, 22.11], [-5.2, 4.87, 22.09], [-2.65, 5.8, 22.11], [-0.46, 0.01, 23.41], [-1.13, 3.54, 23.39], [-4.2, 7.03, 24.4], [-3.67, 3.65, 24.33], [-1.6, 3.57, 25.57], [-6.28, 0.05, 25.57], [-3.16, 0.03, 25.75], [-4.71, 3.62, 25.68], [-1.99, 5.88, 26.01], [-5.87, 4.9, 25.78], [-2.06, 1.35, 25.69], [-5.8, 2.28, 25.67], [-3.53, 3.75, 26.89], [-4.28, 0.0, 27.01], [-7.45, 3.55, 6.65], [-6.69, 0.0, 6.65], [-11.03, 7.1, 7.97], [-9.39, 3.55, 7.98], [-0.01, 3.55, 7.84], [-7.84, 7.1, 7.84], [-11.43, 2.25, 7.78], [-8.99, 1.3, 7.78], [-11.43, 4.85, 7.78], [-8.98, 5.8, 7.78], [-6.78, 7.1, 9.22], [-7.35, 3.55, 9.21], [-10.53, 7.1, 10.15], [-9.89, 3.55, 10.15], [-7.84, 3.55, 11.44], [-0.01, 7.1, 11.44], [-9.43, 7.1, 11.46], [-10.99, 3.55, 11.46], [-8.34, 5.8, 11.47], [-12.08, 4.86, 11.47], [-8.34, 1.31, 11.47], [-12.08, 2.24, 11.47], [-9.9, 3.55, 12.77], [-10.52, 0.0, 12.77], [-7.38, 3.55, 13.69], [-6.76, 0.0, 13.69], [-11.0, 0.0, 15.01], [-9.43, 3.55, 15.01], [0.0, 3.55, 15.01], [-7.85, 0.0, 15.01], [-11.47, 2.24, 15.01], [-8.95, 1.31, 15.01], [-11.47, 4.87, 15.01], [-8.95, 5.79, 15.01], [-6.76, 0.0, 16.32], [-7.38, 3.55, 16.32], [-10.52, 0.0, 17.25], [-9.9, 3.55, 17.25], [-7.85, 3.55, 18.56], [0.0, 0.0, 18.56], [-9.43, 0.0, 18.56], [-11.0, 3.55, 18.56], [-8.33, 5.79, 18.56], [-12.09, 4.87, 18.56], [-8.33, 1.31, 18.56], [-12.09, 2.24, 18.56], [-9.9, 3.55, 19.87], [-10.52, 0.0, 19.87], [-7.38, 3.55, 20.8], [-6.76, 0.0, 20.8], [-10.98, 7.1, 22.08], [-9.43, 3.56, 22.07], [-0.01, 3.55, 22.1], [-7.85, 0.0, 22.1], [-11.48, 2.24, 22.12], [-8.94, 1.31, 22.12], [-11.49, 4.86, 22.12], [-8.94, 5.8, 22.12], [-6.73, 0.01, 23.42], [-7.37, 3.57, 23.44], [-10.47, 0.0, 24.39], [-9.87, 3.59, 24.34], [-7.9, 3.57, 25.63], [-12.55, 0.09, 25.54], [-9.45, 7.1, 25.76], [-11.05, 3.66, 25.58], [-8.28, 5.84, 25.81], [-12.21, 4.92, 25.5], [-8.35, 1.32, 25.77], [-12.08, 2.29, 25.63], [-10.08, 3.93, 26.92], [-10.64, 7.0, 26.98], [-0.82, 7.08, 53.83], [-11.33, 5.15, 52.12], [-12.04, 1.37, 52.5], [-0.79, 2.79, 51.04], [-0.88, 6.48, 49.98], [-11.3, 1.57, 48.62], [-2.21, 5.1, 48.56], [-0.88, 3.72, 47.17], [-0.79, 0.16, 46.31], [-11.31, 5.08, 44.87], [-12.05, 1.53, 44.87], [-0.79, 2.9, 43.43], [-0.87, 6.45, 42.57], [-11.3, 1.53, 41.13], [-2.18, 5.08, 41.14], [-0.88, 3.72, 39.69], [-0.79, 0.16, 38.83], [-11.31, 5.08, 37.39], [-12.05, 1.53, 37.39], [-0.79, 2.9, 35.95], [-0.87, 6.45, 35.09], [-11.34, 1.45, 33.48], [-2.16, 5.03, 33.68], [-0.84, 3.82, 32.15], [-0.7, 0.06, 30.9], [-11.0, 5.27, 29.23], [-12.03, 1.7, 29.7], [-0.94, 3.2, 28.54], [-5.01, 7.08, 53.83], [-2.95, 5.15, 52.12], [-3.66, 1.37, 52.5], [-4.98, 2.79, 51.04], [-5.07, 6.48, 49.98], [-2.93, 1.57, 48.62], [-6.4, 5.1, 48.56], [-5.07, 3.72, 47.17], [-4.98, 0.16, 46.31], [-2.93, 5.08, 44.87], [-3.68, 1.53, 44.87], [-4.98, 2.9, 43.43], [-5.06, 6.45, 42.57], [-2.92, 1.53, 41.13], [-6.37, 5.08, 41.14], [-5.07, 3.72, 39.69], [-4.98, 0.16, 38.83], [-2.93, 5.08, 37.39], [-3.68, 1.53, 37.39], [-4.98, 2.9, 35.95], [-5.06, 6.45, 35.09], [-2.85, 1.53, 33.63], [-6.38, 4.97, 33.81], [-4.97, 3.7, 32.37], [-4.67, 0.01, 31.38], [-3.15, 5.48, 28.98], [-3.59, 1.67, 30.06], [-5.38, 2.79, 28.95], [-9.2, 7.08, 53.83], [-7.14, 5.15, 52.12], [-7.85, 1.37, 52.5], [-9.17, 2.79, 51.04], [-9.26, 6.48, 49.98], [-7.12, 1.57, 48.62], [-10.59, 5.1, 48.56], [-9.25, 3.72, 47.17], [-9.17, 0.16, 46.31], [-7.12, 5.08, 44.87], [-7.87, 1.53, 44.87], [-9.17, 2.9, 43.43], [-9.25, 6.45, 42.57], [-7.11, 1.53, 41.13], [-10.56, 5.08, 41.14], [-9.25, 3.72, 39.69], [-9.17, 0.16, 38.83], [-7.12, 5.08, 37.39], [-7.87, 1.53, 37.39], [-9.17, 2.9, 35.95], [-9.25, 6.45, 35.09], [-7.15, 1.47, 33.61], [-10.65, 5.07, 33.73], [-9.4, 3.71, 32.23], [-9.28, 0.22, 31.21], [-7.1, 5.09, 30.52], [-7.4, 1.51, 30.14], [-8.63, 2.91, 28.64]], "relaxed_positions_A": [[-1.16, 3.55, 6.65], [-0.4, 0.0, 6.65], [-4.75, 7.1, 7.97], [-3.1, 3.55, 7.98], [-6.29, 3.55, 7.84], [-1.56, 7.1, 7.84], [-5.15, 2.25, 7.78], [-2.7, 1.3, 7.78], [-5.15, 4.85, 7.78], [-2.7, 5.8, 7.78], [-0.5, 7.1, 9.22], [-1.07, 3.55, 9.21], [-4.25, 7.1, 10.15], [-3.61, 3.55, 10.15], [-1.56, 3.55, 11.44], [-6.3, 7.1, 11.44], [-3.14, 7.1, 11.46], [-4.71, 3.55, 11.46], [-2.06, 5.8, 11.47], [-5.8, 4.86, 11.47], [-2.06, 1.31, 11.47], [-5.8, 2.24, 11.47], [-3.62, 3.55, 12.77], [-4.24, 0.0, 12.77], [-1.09, 3.55, 13.69], [-0.48, 0.0, 13.69], [-4.71, 0.0, 15.01], [-3.14, 3.55, 15.01], [-6.28, 3.55, 15.01], [-1.57, 0.0, 15.01], [-5.19, 2.24, 15.01], [-2.67, 1.31, 15.01], [-5.19, 4.87, 15.01], [-2.67, 5.79, 15.01], [-0.48, 0.0, 16.32], [-1.09, 3.55, 16.32], [-4.24, 0.0, 17.25], [-3.62, 3.55, 17.25], [-1.57, 3.55, 18.56], [-6.28, 0.0, 18.56], [-3.14, 0.0, 18.56], [-4.71, 3.55, 18.56], [-2.05, 5.79, 18.56], [-5.81, 4.87, 18.56], [-2.05, 1.31, 18.56], [-5.81, 2.24, 18.56], [-3.62, 3.55, 19.87], [-4.24, 0.0, 19.87], [-1.09, 3.55, 20.8], [-0.48, 0.0, 20.8], [-4.69, 7.1, 22.13], [-3.15, 3.55, 22.1], [-6.28, 3.55, 22.11], [-1.57, 0.01, 22.1], [-5.19, 2.24, 22.11], [-2.67, 1.31, 22.1], [-5.19, 4.87, 22.08], [-2.65, 5.79, 22.11], [-0.47, 0.02, 23.42], [-1.12, 3.52, 23.38], [-4.2, 7.03, 24.4], [-3.66, 3.66, 24.31], [-1.6, 3.59, 25.59], [-6.28, 0.05, 25.6], [-3.16, 0.02, 25.77], [-4.71, 3.63, 25.66], [-1.98, 5.88, 25.99], [-5.88, 4.9, 25.76], [-2.09, 1.36, 25.7], [-5.78, 2.27, 25.65], [-3.54, 3.77, 26.86], [-4.29, -0.03, 27.02], [-7.45, 3.55, 6.65], [-6.69, 0.0, 6.65], [-11.03, 7.1, 7.97], [-9.39, 3.55, 7.98], [-0.01, 3.55, 7.84], [-7.84, 7.1, 7.84], [-11.43, 2.25, 7.78], [-8.99, 1.3, 7.78], [-11.43, 4.85, 7.78], [-8.98, 5.8, 7.78], [-6.78, 7.1, 9.22], [-7.35, 3.55, 9.21], [-10.53, 7.1, 10.15], [-9.89, 3.55, 10.15], [-7.84, 3.55, 11.44], [-0.01, 7.1, 11.44], [-9.43, 7.1, 11.46], [-10.99, 3.55, 11.46], [-8.34, 5.8, 11.47], [-12.08, 4.86, 11.47], [-8.34, 1.31, 11.47], [-12.08, 2.24, 11.47], [-9.9, 3.55, 12.77], [-10.52, 0.0, 12.77], [-7.38, 3.55, 13.69], [-6.76, 0.0, 13.69], [-11.0, 0.0, 15.01], [-9.43, 3.55, 15.01], [0.0, 3.55, 15.01], [-7.85, 0.0, 15.01], [-11.47, 2.24, 15.01], [-8.95, 1.31, 15.01], [-11.47, 4.87, 15.01], [-8.95, 5.79, 15.01], [-6.76, 0.0, 16.32], [-7.38, 3.55, 16.32], [-10.52, 0.0, 17.25], [-9.9, 3.55, 17.25], [-7.85, 3.55, 18.56], [0.0, 0.0, 18.56], [-9.43, 0.0, 18.56], [-11.0, 3.55, 18.56], [-8.33, 5.79, 18.56], [-12.09, 4.87, 18.56], [-8.33, 1.31, 18.56], [-12.09, 2.24, 18.56], [-9.9, 3.55, 19.87], [-10.52, 0.0, 19.87], [-7.38, 3.55, 20.8], [-6.76, 0.0, 20.8], [-10.98, 7.1, 22.13], [-9.41, 3.56, 22.11], [0.0, 3.55, 22.1], [-7.84, 0.0, 22.11], [-11.47, 2.24, 22.1], [-8.93, 1.31, 22.1], [-11.48, 4.86, 22.12], [-8.93, 5.8, 22.1], [-6.73, 0.0, 23.43], [-7.35, 3.57, 23.44], [-10.48, 0.01, 24.36], [-9.84, 3.59, 24.33], [-7.91, 3.57, 25.69], [-12.54, 0.09, 25.6], [-9.45, 7.11, 25.74], [-11.06, 3.68, 25.56], [-8.28, 5.84, 25.82], [-12.21, 4.95, 25.43], [-8.34, 1.33, 25.74], [-12.1, 2.3, 25.61], [-10.12, 3.93, 26.9], [-10.62, 7.05, 26.94], [-0.79, 7.06, 53.81], [-11.3, 5.13, 52.1], [-12.01, 1.35, 52.48], [-0.76, 2.77, 51.02], [-0.85, 6.46, 49.96], [-11.28, 1.55, 48.6], [-2.18, 5.08, 48.54], [-0.85, 3.7, 47.15], [-0.76, 0.14, 46.29], [-11.28, 5.06, 44.85], [-12.03, 1.51, 44.85], [-0.77, 2.88, 43.41], [-0.85, 6.43, 42.55], [-11.28, 1.51, 41.11], [-2.15, 5.06, 41.12], [-0.85, 3.7, 39.67], [-0.76, 0.14, 38.81], [-11.28, 5.06, 37.37], [-12.03, 1.51, 37.37], [-0.77, 2.88, 35.93], [-0.85, 6.43, 35.07], [-11.3, 1.46, 33.6], [-2.16, 5.09, 33.6], [-0.83, 3.8, 32.12], [-0.72, 0.16, 30.9], [-11.14, 4.98, 29.75], [-12.06, 1.64, 29.5], [-1.01, 3.19, 28.47], [-4.98, 7.06, 53.81], [-2.92, 5.13, 52.1], [-3.64, 1.35, 52.48], [-4.95, 2.77, 51.02], [-5.04, 6.46, 49.96], [-2.9, 1.55, 48.6], [-6.37, 5.08, 48.54], [-5.04, 3.7, 47.15], [-4.95, 0.14, 46.29], [-2.9, 5.06, 44.85], [-3.65, 1.51, 44.85], [-4.96, 2.88, 43.41], [-5.04, 6.43, 42.55], [-2.9, 1.51, 41.11], [-6.34, 5.06, 41.12], [-5.04, 3.7, 39.67], [-4.95, 0.14, 38.81], [-2.9, 5.06, 37.37], [-3.65, 1.51, 37.37], [-4.96, 2.88, 35.93], [-5.04, 6.43, 35.07], [-2.82, 1.55, 33.64], [-6.36, 4.99, 33.75], [-4.96, 3.71, 32.31], [-4.72, 0.07, 31.39], [-3.18, 5.43, 29.16], [-3.61, 1.66, 30.01], [-5.4, 2.78, 28.89], [-9.17, 7.06, 53.81], [-7.11, 5.13, 52.1], [-7.82, 1.35, 52.48], [-9.14, 2.77, 51.02], [-9.23, 6.46, 49.96], [-7.09, 1.55, 48.6], [-10.56, 5.08, 48.54], [-9.23, 3.7, 47.15], [-9.14, 0.14, 46.29], [-7.09, 5.06, 44.85], [-7.84, 1.51, 44.85], [-9.14, 2.88, 43.41], [-9.23, 6.43, 42.55], [-7.09, 1.51, 41.11], [-10.53, 5.06, 41.12], [-9.23, 3.7, 39.67], [-9.14, 0.14, 38.81], [-7.09, 5.06, 37.37], [-7.84, 1.51, 37.37], [-9.14, 2.88, 35.93], [-9.23, 6.43, 35.07], [-7.1, 1.48, 33.63], [-10.65, 5.08, 33.71], [-9.37, 3.69, 32.25], [-9.31, 0.24, 31.2], [-7.12, 5.1, 30.48], [-7.45, 1.52, 30.12], [-8.68, 2.91, 28.61]], "largest_force_eV_per_A": 0.036}, "run_times": ["structure search with the learned potential PET-MAD and D3 (228 atoms): 580 s on 16 vCPUs (AMD EPYC).", "r²SCAN+rVV10 potentials and edges of a bulk crystal in our DFT code, 2 runs (8 to 12 atoms): 6 to 9 s each on 16 vCPUs (AMD EPYC).", "HSE06 band edges of a bulk crystal in our DFT code, 2 runs (8 to 12 atoms): 21 to 23 s each on 16 vCPUs (AMD EPYC, Intel Xeon).", "r²SCAN+rVV10 relaxation of a slab in our DFT code, 3 runs (84 to 228 atoms): 132 to 879 s each on 16 vCPUs (AMD EPYC, Intel Xeon).", "r²SCAN+rVV10 single point of a slab in our DFT code, 3 runs (84 to 228 atoms): 179 to 600 s each on 16 vCPUs (AMD EPYC)."]}